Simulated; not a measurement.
{"film": "amorphous Ga–Zn oxide (Ga:Zn = 1:1)", "defect": "an oxygen vacancy", "series": "Oxygen vacancies in amorphous Ga–Zn oxide (Ga:Zn = 1:1), from site to site", "method": "Plane-wave PAW DFT in our DFT code, at the one k-point (¼, ¼, ¼) and at the film's own fixed lattice. r²SCAN found the structures, with the middle of a smooth cutoff at 330 eV in the searches and then at 540 eV. HSE06, DD-PBE0 and HISS are single points at those structures, at 510 eV. DD-PBE0 has 1/ε∞ = 0.306 of exact exchange, by the film's calculated ε∞, and HISS is a double range-separated hybrid. An even number of electrons was relaxed without spin, and then tested for a lower magnetic state in r²SCAN, but in the hybrids only at saddles with a narrow gap. \"HSE06, relaxed\" is no single point, but has each structure converged again in HSE06. At each charge DFT relaxed starting structures about the site, and for a full shell that stayed there a learned potential proposed more. The lowest form at the site was taken, which needn't be the lowest in the cell. Where hops were searched, it then settled, step by step, into any lower minimum that it reaches with its electrons kept, either over less than 0.2 eV or, if that minimum is no hop away, by a way no higher than its lowest hop. Values are for the settled form unless they say otherwise. A vacancy lies at that O site of the perfect film which is left over when all O are matched to those by the least movement, so it can move while trapped electrons stay on some of the same metals. An ionised one often settles at another site, and its main level then includes that move. Annealing, which wasn't done, would let an ionised one find lower sites and the glass close up further about it, and so raise its levels. A hop moves an O or H by over 1.5 Å to another site, or changes what an H is bonded to. It keeps any trapped electrons at every minimum and saddle on its way, and in r²SCAN has a barrier back of at least 0.15 eV. Its barrier is r²SCAN's highest saddle over the start, with no zero-point energy or correction for images. Where it has several, those within 0.1 eV of that one were tested too, and some lower ones, as where its prefactor is large. Its rate adds the waiting time over any of them that lengthens the wait by a quarter or more in some method. An untested one may still be the slowest. A rate is along that one way, and counts no time in any minimum but the start. A hop's end may fall further. A single hop may be undone, so these aren't the activation energies of diffusion. Climbing-image nudged elastic bands (NEBs) ran towards the likeliest neighbouring minima. A saddle was sought at each hump, and any that converged was relaxed down both sides, until saddles, or NEBs with no hump, joined the two ends, or a few rounds had run. The lowest hops found are given, with each sort of end in turn. Rates are from harmonic transition-state theory with quantum modes and no thermal expansion, times Skodje and Truhlar's tunnelling factor for a parabolic barrier. A prefactor is one saddle's rate divided by exp(−barrier/kT), so it includes the zero-point energy, which the barrier leaves out. Every method's rate has r²SCAN's prefactor, in which any other mode within 15 cm⁻¹ of zero counts as 15. The modes are the whole cell's, at the lower cutoff. Structures and charges are r²SCAN's. In, Ga and Zn count as bonded to O within 2.65, 2.35 and 2.5 Å, and to H within 2.45, 2.2 and 2.25. A bond to O is broken or made if it passes that by 0.15 Å on both sides. Coordinates are in Å from the O, the vacant site, the H or the middle of two H.", "film's_making": "The film is modelled by 8 cubic, periodic and stoichiometric cells of 162 atoms, with no surface and no hydrogen of their own. A learned potential cooled each from a melt, at 10 K/ps from 1,900 to 700 K, at no pressure. r²SCAN relaxed the cells to zero pressure, though a cube keeps a shear stress of about 1 GPa, and aged them: it put a vacancy (neutral, and +2) or a proton at each O, or a hydride beside each metal atom, relaxed, undid that and relaxed again, and kept any form that was over 0.04 eV lower with no O–O or metal–metal bond. A wider search can still find lower ones. A sputtered or ALD film isn't made so, and its structure may differ.", "known_errors": "At 34 sites r²SCAN's search was repeated with twice the effort and another seed. Of their 50 lowest barriers, 37 stayed within 0.05 eV. The rest moved by a median of 24%, and three several-fold, mostly as the defect began in another form. At the full cutoff and with opposite finite differences, 12 hops' r²SCAN prefactors moved by 0.08 of a decade (root mean square; 20%), but the harmonic approximation itself wasn't tested. Converged again in cells eight times as large, in r²SCAN at the lower cutoff, 61 barriers moved by 0.10 eV (root mean square; 12% of their mean), and most where the defect rearranges the film widely. Nine more had saddles whose filled level lay over r²SCAN's conduction edge or within 0.3 eV of it, and at least four of those ionised. Even with their electrons kept at the defect, the nine fell by 25% on average (17% in HSE06 at those structures), and two by over 75%. At the same structures, 31 r²SCAN barriers differed in VASP by 0.05 eV (root mean square; 6%). Against the RPA at the same structures, 36 barriers of defects with H were on average 12% lower in r²SCAN, and 7 to 8% in HSE06 and DD-PBE0, while HISS's scattered by 12%. For 24 of bare vacancies, the root mean square difference was 5% in HSE06 and DD-PBE0, 10% in r²SCAN and 14% in HISS. ", "lab_check": "We found no measured barrier or rate that is known to be this defect's, so these values are unchecked. Models of films' anneals and transistors' drift that were built on like calculations have missed their tests against measurements.", "cell": {"atoms": "Ga36 Zn36 O90", "side_Å": 12.69, "film's_density_g/cm³": 5.17}, "site": "cell 7, site 116 (Ga2Zn), an O that was chosen at random, apart from its cell's others", "charges": [{"charge": "+2", "start": {"vacant_O_site_in_the_perfect_film": {"its_metals_(and_how_many_O_each_has)": "Ga at 1.83 Å (5 O), Ga at 1.84 Å (4 O), Zn at 1.98 Å (4 O)", "Bader_charge_e": -1.32, "electron's_potential_energy_over_the_mean_at_O_eV": -0.26}}, "search": "11 relaxations at neighbouring places, 26 NEBs and 30 saddles", "hops": [{"hop": "the vacancy moves", "saddles_on_the_way": 1, "film's_change": {"furthest_move": "O by 2.83 Å", "move_over_0.5_Å": "3 O, 1 Ga and 2 Zn", "bonds_broken": "1 Ga–O and 1 Zn–O", "bonds_made": "1 Ga–O and 3 Zn–O"}, "saddle": {"its_unstable_mode_moves_most": "O", "moving_O's_metals": "Ga at 1.76 Å (4 O), Zn at 1.95 Å (4 O)", "atoms_within_3.5_Å_of_the_moving_O_xyz": "O 0.00 0.00 0.00; Ga 0.63 1.62 0.22; Zn 0.43 -1.84 0.49; O -0.02 -2.55 -1.39; O -0.15 2.29 1.90; Ga -1.71 -1.84 -1.66; O 3.07 0.09 -0.13; Ga -1.19 1.02 2.66; O -0.47 3.07 -0.58; O -1.08 -2.53 1.57; O -2.59 0.23 1.81; O -3.02 -1.29 -0.36; Zn 0.29 -0.07 -3.33; Zn -3.38 0.64 0.06; O 2.09 2.69 0.56", "imaginary_wavenumber_cm⁻¹": 48}, "end": {"metals_about_the_emptied_site": "Ga2Zn2"}, "end_over_the_start_eV": {"r²SCAN": -0.43, "HSE06": -0.49, "DD-PBE0": -0.5, "HISS": -0.53, "HSE06, relaxed": -0.49}, "barrier_eV": {"r²SCAN": 0.32, "HSE06": 0.29, "DD-PBE0": 0.29, "HISS": 0.25, "HSE06, relaxed": 0.3}, "barrier's_range_across_methods": {"eV": 0.06, "percent_of_their_mean": 22}, "zero-point_change_eV": 0.0, "rates": {"100 °C": {"prefactor_THz": 3.4, "log10_of_the_rate_per_second": {"r²SCAN": 8.3, "HSE06": 8.6, "DD-PBE0": 8.6, "HISS": 9.1, "HSE06, relaxed": 8.5}, "range_in_decades": 0.9}, "250 °C": {"prefactor_THz": 3.7, "log10_of_the_rate_per_second": {"r²SCAN": 9.5, "HSE06": 9.8, "DD-PBE0": 9.8, "HISS": 10.1, "HSE06, relaxed": 9.7}, "range_in_decades": 0.6}, "400 °C": {"prefactor_THz": 3.8, "log10_of_the_rate_per_second": {"r²SCAN": 10.2, "HSE06": 10.4, "DD-PBE0": 10.4, "HISS": 10.7, "HSE06, relaxed": 10.4}, "range_in_decades": 0.5}}}, {"hop": "the vacancy moves", "saddles_on_the_way": 1, "film's_change": {"furthest_move": "O by 1.81 Å", "move_over_0.5_Å": "3 O, 3 Zn and 1 Ga", "bonds_broken": "2 Ga–O and 4 Zn–O", "bonds_made": "2 Ga–O and 3 Zn–O"}, "saddle": {"its_unstable_mode_moves_most": "Ga", "moving_O's_metals": "Ga at 1.81 Å (4 O), Ga at 1.84 Å (4 O)", "atoms_within_3.5_Å_of_the_moving_O_xyz": "O 0.00 0.00 0.00; Ga -1.21 -0.03 -1.35; Ga 1.05 -1.22 0.89; Ga -0.61 0.94 2.23; O 0.33 -0.59 2.63; O -2.17 1.57 -0.97; O 2.62 -0.31 1.12; O -2.59 -1.20 -0.89; Zn -1.07 2.98 -0.37; O -2.35 0.61 2.09; O 0.80 2.07 2.37; O 0.59 -2.91 1.38; O -0.98 -0.17 -3.17; Zn -3.39 0.36 0.48; Ga 2.28 0.93 2.45", "imaginary_wavenumber_cm⁻¹": 139}, "end": {"metals_about_the_emptied_site": "Ga2Zn"}, "end_over_the_start_eV": {"r²SCAN": -2.0, "HSE06": -2.13, "DD-PBE0": -2.19, "HISS": -2.37, "HSE06, relaxed": -2.12}, "barrier_eV": {"r²SCAN": 0.42, "HSE06": 0.44, "DD-PBE0": 0.43, "HISS": 0.43, "HSE06, relaxed": 0.44}, "barrier's_range_across_methods": {"eV": 0.02, "percent_of_their_mean": 4}, "zero-point_change_eV": -0.01, "rates": {"100 °C": {"prefactor_THz": 4.8, "log10_of_the_rate_per_second": {"r²SCAN": 7.0, "HSE06": 6.8, "DD-PBE0": 6.8, "HISS": 6.9, "HSE06, relaxed": 6.7}, "range_in_decades": 0.3}, "250 °C": {"prefactor_THz": 4.9, "log10_of_the_rate_per_second": {"r²SCAN": 8.6, "HSE06": 8.5, "DD-PBE0": 8.5, "HISS": 8.5, "HSE06, relaxed": 8.4}, "range_in_decades": 0.2}, "400 °C": {"prefactor_THz": 4.9, "log10_of_the_rate_per_second": {"r²SCAN": 9.5, "HSE06": 9.4, "DD-PBE0": 9.5, "HISS": 9.5, "HSE06, relaxed": 9.4}, "range_in_decades": 0.1}}}, {"hop": "the vacancy moves", "saddles_on_the_way": 2, "film's_change": {"furthest_move": "O by 2.44 Å", "move_over_0.5_Å": "7 O and 4 Ga", "bonds_broken": "6 Ga–O and 2 Zn–O", "bonds_made": "4 Ga–O and 3 Zn–O"}, "saddle": {"its_unstable_mode_moves_most": "O", "moving_O's_metals": "Ga at 1.89 Å (4 O), Ga at 1.93 Å (4 O)", "atoms_within_3.5_Å_of_the_moving_O_xyz": "O 0.00 0.00 0.00; Ga 1.71 -0.80 0.02; Ga -0.42 1.77 0.63; Ga -1.01 0.86 -2.02; Ga -0.30 -1.45 1.92; O 1.06 -2.24 0.95; O -0.60 2.35 -1.09; O 2.68 0.62 0.58; O -2.10 1.63 1.31; O -2.58 0.07 -1.56; O -2.02 -1.80 1.57; Zn -2.88 -1.28 -0.13; O 0.70 2.74 1.70", "imaginary_wavenumber_cm⁻¹": 180}, "end": {"metals_about_the_emptied_site": "Ga3"}, "end_over_the_start_eV": {"r²SCAN": 0.65, "HSE06": 0.64, "DD-PBE0": 0.64, "HISS": 0.65, "HSE06, relaxed": 0.64}, "barrier_eV": {"r²SCAN": 1.36, "HSE06": 1.41, "DD-PBE0": 1.44, "HISS": 1.48, "HSE06, relaxed": 1.41}, "barrier's_range_across_methods": {"eV": 0.11, "percent_of_their_mean": 8}, "zero-point_change_eV": -0.02, "rates": {"100 °C": {"prefactor_THz": 56.0, "log10_of_the_rate_per_second": {"r²SCAN": -4.7, "HSE06": -5.3, "DD-PBE0": -5.8, "HISS": -6.2, "HSE06, relaxed": -5.3}, "range_in_decades": 1.5}, "250 °C": {"prefactor_THz": 58.0, "log10_of_the_rate_per_second": {"r²SCAN": 0.6, "HSE06": 0.2, "DD-PBE0": -0.2, "HISS": -0.5, "HSE06, relaxed": 0.2}, "range_in_decades": 1.1}, "400 °C": {"prefactor_THz": 59.0, "log10_of_the_rate_per_second": {"r²SCAN": 3.6, "HSE06": 3.2, "DD-PBE0": 3.0, "HISS": 2.7, "HSE06, relaxed": 3.2}, "range_in_decades": 0.8}}}]}, {"charge": "0", "start": {"vacant_O_site_in_the_perfect_film": {"its_metals_(and_how_many_O_each_has)": "Ga at 1.83 Å (5 O), Ga at 1.84 Å (4 O), Zn at 1.98 Å (4 O)", "Bader_charge_e": -1.32, "electron's_potential_energy_over_the_mean_at_O_eV": -0.26}, "trapped_electrons": {"in_a_bond_whose_level_is_mixed_with_r²SCAN's_highest_valence_state,_or_lies_under_it": "Ga with 3 O (and gains 0.70 e), Ga with 3 O (and gains 0.58 e)", "closest_of_those_metals": "Ga–Ga at 2.54 Å, against 3.22 in the perfect film"}}, "search": "12 relaxations at neighbouring places, 26 NEBs and 29 saddles", "ionising": "It can give electrons to the conduction band. In r²SCAN the lowest such way found has its top 1.74 eV over the start. That is only an upper bound, and has no rate, since the band lies well over its true edge at this k-point. That way is lower than any hop that was found at this charge, so in r²SCAN it would probably ionise first.", "hops": [{"hop": "the vacancy moves", "saddles_on_the_way": 3, "at_the_highest": "a rearrangement on the way", "film's_change": {"furthest_move": "O by 2.96 Å", "move_over_0.5_Å": "1 O, 1 Zn and 1 Ga", "bonds_broken": "3 Zn–O", "bonds_made": "1 Ga–O and 1 Zn–O"}, "saddle": {"its_unstable_mode_moves_most": "Zn", "moving_O's_metals": "Ga at 1.87 Å (5 O), Ga at 2.02 Å (3 O), Zn at 2.02 Å (4 O)", "atoms_within_3.5_Å_of_the_moving_O_xyz": "O 0.00 0.00 0.00; Ga 1.36 0.10 1.28; Ga -0.04 1.91 -0.65; Zn 0.50 -1.06 -1.64; Zn -2.38 -0.64 1.02; O 0.95 -1.40 2.36; O 0.22 1.13 2.71; O -1.11 1.64 -2.28; O -1.25 -2.03 -1.95; O -1.28 2.84 0.62; O 1.30 0.14 -2.98; O 2.10 -2.26 -1.50; O 2.65 1.36 1.77", "imaginary_wavenumber_cm⁻¹": 73}, "end": {"trapped_electrons": {"of_the_highest_filled_level": "Ga with 3 O has 17% (and gains 0.74 e), Zn with 3 O has 11% (and gains 0.28 e), Zn with 3 O has 10% (and gains 0.26 e)", "closest_of_those_metals": "Ga–Zn at 2.67 Å, against 3.13 in the perfect film"}, "metals_about_the_emptied_site": "GaZn3"}, "end_over_the_start_eV": {"r²SCAN": 0.15, "HSE06": 0.12, "DD-PBE0": 0.16, "HISS": 0.25, "HSE06, relaxed": 0.12}, "barrier_eV": {"r²SCAN": 1.82, "HSE06": 1.93, "DD-PBE0": 2.06, "HISS": 2.29, "HSE06, relaxed": 1.91}, "barrier's_range_across_methods": {"eV": 0.47, "percent_of_their_mean": 23}, "zero-point_change_eV": -0.05, "other_saddles_that_slow_it": [{"over_r²SCAN's_highest_eV": {"r²SCAN": -0.04, "HSE06": 0.12, "DD-PBE0": 0.23, "HISS": 0.24}, "imaginary_wavenumber_cm⁻¹": 75, "zero-point_change_eV": -0.07, "prefactor_THz": {"100 °C": 890.0, "250 °C": 730.0, "400 °C": 670.0}}], "rates": {"100 °C": {"prefactor_THz": 94.0, "log10_of_the_rate_per_second": {"DD-PBE0": -15.9}}, "250 °C": {"prefactor_THz": 78.0, "log10_of_the_rate_per_second": {"DD-PBE0": -7.2}}, "400 °C": {"prefactor_THz": 73.0, "log10_of_the_rate_per_second": {"DD-PBE0": -2.4}}}, "notes": ["At the saddle, in r²SCAN, the highest filled level lies over the conduction edge or within 0.3 eV of it, so in a larger cell the band may take its electrons.", "Its rates count the other saddle given too, while the barrier and the prefactor beside them are those of r²SCAN's highest alone. A height over it is from single points at both saddles, as the search left them, with spin tested only at a narrow gap.", "It has no rate in HSE06, HISS and relaxed HSE06, where at another of its saddles the highest filled level lies over the conduction edge or within 0.3 eV of it."]}]}], "note_on_the_runs": "A run of rough relaxations has up to four, with the time of all and the steps of the longest.", "run_times": ["rough r²SCAN relaxations of a search, in our DFT code, 6 runs (161 atoms): 336 to 481 s each on 4 vCPUs (AMD EPYC).", "rough r²SCAN bands, with their saddles and descents, in our DFT code, 52 runs (161 atoms): 189 to 3,551 s each on 4 vCPUs (AMD EPYC, Intel Xeon).", "r²SCAN saddle search and single point, in our DFT code, 5 runs (161 atoms): 167 to 703 s each on 8 vCPUs (AMD EPYC, Intel Xeon).", "single points in HSE06, DD-PBE0, HISS, with the search for lower states, in our DFT code, 8 runs (161 atoms): 38 to 108 s each on one H100.", "HSE06 saddle search and single point, in our DFT code, 4 runs (161 atoms): 27 to 29 s each on one H100.", "r²SCAN relaxation and single point, in our DFT code, 4 runs (161 atoms): 175 to 356 s each on 8 vCPUs (AMD EPYC, Intel Xeon).", "HSE06 relaxation and single point, in our DFT code, 4 runs (161 atoms): 24 to 33 s each on one H100.", "the whole cell's rough r²SCAN force constants, by finite differences, in our DFT code, 8 runs (161 atoms): 145 to 205 s each on one H100.", "single points in r²SCAN, HSE06, DD-PBE0, HISS, with the search for lower states, in our DFT code, 5 runs (161 atoms): 38 to 216 s each on one H100."]}